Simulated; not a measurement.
{"material": "Pnma SrZnO₂(001) on P2₁/c SrBiO₃(011)", "family": "junctions of semiconductors and insulators", "design": {"substrate": "SrBiO3", "film": "SrZnO2", "fit": 1}, "method": "One abrupt interface between two stoichiometric slabs in vacuum, at 0 K, with the film strained to the substrate. Indices are on the axes of each space group's standard setting. Each crystal was relaxed beforehand in r²SCAN+rVV10 in VASP. The learned potential PET-MAD ranked its faces and endings, and with D3 chose the arrangement, and but for magnetic metals and some other magnets set the film's thinning and inner displacements and each slab's far face, which DFT holds as they are. r²SCAN+rVV10 in our DFT code (PAW, 480 eV, dipole correction) relaxed up to 6 Å on each side of the interface, and the same atoms of each slab alone, for up to three pairs of endings. The values are those of the pair with the highest work of separation less the cost of its two cuts, which is the potential's less what the bare slabs gain in DFT. Band edges are those of the unstrained bulk crystals in HSE06, plus any spin–orbit shift from r²SCAN in VASP, lined up by the atoms' potentials in each slab's middle, and followed to the interface along any field there.", "check_against_measurements": {"summary": "The valence offsets were compared with published measurements on 103 pairs, whatever face was measured, and the conduction offsets on 40, many of them derived from measured gaps. They were 0.91 and 0.93 eV off (root mean square). Half of the valence offsets were within 0.38 eV, but 19 missed by over 1 eV, and the worst by 3.9 eV. Sorted afterwards, those with a face that is said to be made neutral by a partly filled plane, or with a warning of a field, did no better than predicting no change, and those with a gap of over 6 eV were about 1.2 eV off. The work and the dipole are unchecked. About a fifth of the library was added after this comparison: most of its magnets, ordered alloys and semimetals, every crystal of over 24 atoms, and those with Pr, Nd or a noble gas.", "properties": {"valence offset": {"bar": "missed, with a mean error in a change of 0.92 eV, against a bar of 0.35 and 1.76 for predicting no change", "least_change_taken_as_resolved": "0.95 eV"}, "conduction offset": {"bar": "missed, with a mean error in a change of 0.70 eV, against a bar of 0.35 and 1.42 for predicting no change", "least_change_taken_as_resolved": "0.95 eV"}}}, "warnings": ["Spin–orbit coupling may close or invert SrBiO₃'s gap, which these edges don't allow for, so they may be out by a few tenths of an eV.", "Nothing tests how far the two crystals would react in time, or whether this interface could be grown. Other faces, endings or oxygen contents can give very different values."], "caution": "Some of these results are doubtful; see the notes after them.", "substrate": {"formula": "SrBiO3", "space_group": "P2_1/c", "lattice_lengths_A": [5.937, 6.121, 10.35], "face": "(011)", "cells_in_the_ending": 1, "outer_planes_before_relaxing": "Bi, SrO at 0.9 Å, O₃ at 1.2 Å, SrO₂ at 1.6 Å (the cut goes through a plane of Bi₂, and leaves it partly filled, with Bi)", "on_the_relaxed_bare_face": "each element's outermost atom lies at a depth of 0.0 Å for Bi, 0.6 Å for O and 0.9 Å for Sr", "hse06_gap_eV": 1.09, "r2scan_rvv10_gap_without_spin_orbit_coupling_eV": 0.68, "spin_orbit_coupling_included": true, "bare_ionisation_energy_eV": 4.19, "bare_electron_affinity_eV": 3.1}, "film": {"formula": "SrZnO2", "space_group": "Pnma", "lattice_lengths_A": [5.791, 3.333, 11.318], "face": "(001)", "cells_in_the_ending": 1, "outer_planes_before_relaxing": "O, SrZn at 1.0 Å, O₂ at 2.4 Å", "on_the_relaxed_bare_face": "each element's outermost atom lies at a depth of 0.0 Å for O, 0.6 Å for Zn and 0.9 Å for Sr", "note": "The lattice lengths are the unstrained crystal's, and the bare levels the strained film's.", "hse06_gap_eV": 3.86, "r2scan_rvv10_gap_without_spin_orbit_coupling_eV": 2.74, "spin_orbit_coupling_included": true, "bare_ionisation_energy_eV": 6.05, "bare_electron_affinity_eV": 2.2}, "fit": "3 cells of SrZnO₂(001) on 1 of SrBiO₃(011), with [100] along [100], in 62.1 Å² and 196 atoms; the film is strained by +4.6% and +2.5% in the plane and −2.3% along its normal", "values": {"valence_offset_eV": -1.43, "conduction_offset_eV": 1.34, "work_of_separation_J_per_m2": 1.01, "shortest_distance_across_A": 2.35, "interface_dipole_eV": 0.43, "alignment": "straddling (type I), with the lower conduction edge in SrBiO₃ and the higher valence edge in SrBiO₃"}, "standard_errors": {}, "definitions": {"valence_offset_eV": "The film's valence edge less the substrate's.", "conduction_offset_eV": "The film's conduction edge less the substrate's.", "work_of_separation_J_per_m2": "The energy to part the interface into two relaxed slabs, with the film still strained.", "shortest_distance_across_A": "The shortest distance between an atom of the substrate and one of the film.", "interface_dipole_eV": "How far joining raises the film's levels against the substrate's, from where a common vacuum level puts them."}, "search": ["the learned potential PET-MAD, with D3's dispersion, relaxed 32 placings, and has a work of separation of 1.09 J/m² for this one", "SrBiO₃ ends, before relaxing and in one cell of its face, in Bi, SrO at 0.9 Å, O₃ at 1.2 Å, SrO₂ at 1.6 Å (the cut goes through a plane of Bi₂, and leaves it partly filled, with Bi)", "SrZnO₂ ends, before relaxing and in one cell of its face, in O, SrZn at 1.0 Å, O₂ at 2.4 Å"], "other_endings": [], "bonding": "shortest distance across 2.35 Å (O–Bi, the film's atom first); contacts within 1.17 times their covalent radii and 0.7 Å of both atoms' shortest: O–Bi 1.6 per nm² at 2.35 Å, O–Sr 3.2 per nm² at 2.46–2.51 Å, Sr–O 3.2 per nm² at 2.47–2.54 Å", "structure": {"cell_A": [[5.937, 0.0, 0.0], [-0.0, 10.457, 0.0], [0.0, 0.0, 60.48]], "symbols": "Bi O Sr O O O Sr O O Bi Bi O O Sr O O O Sr O Bi Bi O Sr O O O Sr O O Bi Bi O O Sr O O O Sr O Bi Bi O Sr O O O Sr O O Bi Bi O O Sr O O O Sr O Bi Bi O Sr O O O Sr O O Bi Bi O O Sr O O O Sr O Bi Bi O Sr O O O Sr O O Bi Bi O O Sr O O O Sr O Bi O Zn Sr O O Sr Zn O O Zn Sr O O Sr Zn O O Zn Sr O O Sr Zn O O Zn Sr O O Sr Zn O O Zn Sr O O Sr Zn O O Zn Sr O O Sr Zn O O Zn Sr O O Sr Zn O O Zn Sr O O Sr Zn O O Zn Sr O O Sr Zn O O Zn Sr O O Sr Zn O O Zn Sr O O Sr Zn O O Zn Sr O O Sr Zn O", "substrate_atoms": 100, "positions_from_the_learned_potential_A": [[2.87, 5.61, 7.14], [4.18, 4.19, 7.85], [3.03, 1.82, 8.18], [3.54, 7.27, 8.15], [1.29, 9.56, 8.38], [4.26, 10.22, 8.38], [5.91, 7.58, 8.63], [0.68, 2.35, 8.38], [1.33, 5.38, 8.53], [2.96, 9.07, 9.41], [5.84, 3.9, 9.41], [4.31, 2.64, 10.15], [5.21, 5.64, 10.34], [5.9, 0.49, 10.13], [1.85, 7.75, 10.65], [4.66, 8.67, 10.66], [2.43, 0.22, 10.76], [2.8, 5.45, 10.91], [1.18, 3.47, 11.04], [3.0, 2.06, 11.91], [5.91, 7.31, 11.96], [4.83, 0.92, 12.67], [3.05, 9.22, 12.89], [3.58, 4.03, 12.99], [1.25, 5.85, 13.17], [4.08, 6.94, 13.24], [0.08, 3.62, 13.39], [0.62, 8.96, 13.4], [1.72, 1.33, 13.68], [2.97, 5.52, 14.38], [0.0, 0.29, 14.38], [4.22, 9.71, 15.07], [5.32, 2.08, 15.35], [5.86, 7.41, 15.36], [1.86, 4.09, 15.51], [4.69, 5.19, 15.58], [2.35, 7.01, 15.77], [2.89, 1.82, 15.87], [1.11, 10.12, 16.09], [2.97, 8.96, 16.86], [0.0, 3.73, 16.86], [4.83, 7.8, 17.63], [3.05, 5.63, 17.85], [3.58, 0.45, 17.95], [1.25, 2.27, 18.13], [4.08, 3.36, 18.2], [0.08, 0.04, 18.35], [0.62, 5.38, 18.36], [1.72, 8.2, 18.65], [2.97, 1.94, 19.34], [-0.0, 7.16, 19.34], [4.22, 6.13, 20.03], [5.32, 8.95, 20.31], [5.86, 3.83, 20.33], [1.86, 0.51, 20.48], [4.69, 1.61, 20.54], [2.35, 3.42, 20.73], [2.89, 8.7, 20.83], [1.11, 6.53, 21.05], [2.97, 5.37, 21.82], [0.0, 0.15, 21.82], [4.83, 4.21, 22.59], [3.05, 2.05, 22.81], [3.58, 7.32, 22.91], [1.25, 9.14, 23.1], [4.08, 10.24, 23.17], [0.08, 6.92, 23.32], [0.62, 1.8, 23.33], [1.72, 4.62, 23.61], [2.97, 8.81, 24.3], [-0.0, 3.58, 24.3], [4.22, 2.54, 25.0], [5.32, 5.37, 25.28], [5.86, 0.25, 25.29], [1.86, 7.39, 25.44], [4.69, 8.48, 25.51], [2.35, 10.3, 25.69], [2.89, 5.11, 25.79], [1.11, 2.95, 26.01], [2.98, 1.81, 26.79], [0.05, 7.03, 26.83], [4.93, 0.73, 27.61], [3.08, 8.95, 27.79], [3.52, 3.82, 27.82], [1.23, 5.53, 27.99], [3.92, 6.68, 28.38], [5.89, 3.35, 28.07], [0.69, 8.59, 28.37], [1.82, 0.8, 28.47], [2.82, 5.16, 29.35], [0.1, 10.43, 29.31], [4.32, 9.48, 29.89], [5.34, 1.96, 30.14], [5.57, 7.24, 30.26], [1.85, 3.4, 30.01], [4.9, 4.84, 30.15], [1.92, 6.09, 31.04], [3.11, 1.1, 30.53], [1.1, 10.12, 31.15], [0.05, 3.55, 31.3], [1.42, 1.96, 53.34], [0.97, 0.22, 52.77], [3.73, 1.96, 52.46], [5.34, 0.22, 51.52], [2.48, 0.22, 51.15], [0.9, 1.97, 50.13], [4.01, 0.22, 49.97], [4.39, 1.96, 49.05], [1.27, 0.21, 48.12], [1.6, 1.95, 47.15], [4.67, 0.21, 47.11], [3.11, 1.96, 45.91], [0.14, 1.96, 45.74], [1.7, 0.21, 44.54], [4.57, 1.95, 44.5], [4.24, 0.21, 43.54], [1.39, 1.98, 42.59], [1.07, 0.24, 41.62], [3.94, 1.98, 41.58], [5.5, 0.23, 40.38], [2.53, 0.22, 40.21], [0.97, 1.98, 39.01], [4.04, 0.24, 38.97], [4.36, 1.98, 38.01], [1.26, 0.2, 37.08], [1.59, 1.91, 36.17], [4.62, 0.19, 36.04], [3.14, 2.0, 35.06], [0.21, 1.96, 34.66], [1.57, 0.15, 33.51], [4.51, 1.92, 33.57], [3.97, 0.31, 32.76], [1.42, 5.45, 53.34], [0.97, 3.71, 52.77], [3.73, 5.45, 52.46], [5.34, 3.71, 51.52], [2.48, 3.71, 51.15], [0.9, 5.45, 50.13], [4.01, 3.71, 49.97], [4.39, 5.45, 49.05], [1.27, 3.7, 48.12], [1.6, 5.44, 47.15], [4.67, 3.7, 47.11], [3.11, 5.45, 45.91], [0.14, 5.45, 45.74], [1.7, 3.7, 44.54], [4.57, 5.44, 44.5], [4.24, 3.7, 43.54], [1.39, 5.46, 42.59], [1.07, 3.72, 41.62], [3.94, 5.46, 41.58], [5.5, 3.71, 40.38], [2.53, 3.71, 40.21], [0.97, 5.46, 39.01], [4.04, 3.72, 38.97], [4.36, 5.46, 38.01], [1.28, 3.75, 37.01], [1.62, 5.58, 36.12], [4.76, 3.76, 36.06], [3.14, 5.58, 34.87], [0.23, 5.45, 34.66], [1.92, 3.74, 33.86], [4.57, 5.53, 33.4], [4.15, 3.69, 32.82], [1.42, 8.94, 53.34], [0.97, 7.19, 52.77], [3.73, 8.93, 52.46], [5.34, 7.19, 51.52], [2.48, 7.19, 51.15], [0.9, 8.94, 50.13], [4.01, 7.19, 49.97], [4.39, 8.93, 49.05], [1.27, 7.18, 48.12], [1.6, 8.92, 47.15], [4.67, 7.18, 47.11], [3.11, 8.93, 45.91], [0.14, 8.94, 45.74], [1.7, 7.19, 44.54], [4.57, 8.92, 44.5], [4.24, 7.18, 43.54], [1.39, 8.95, 42.59], [1.07, 7.21, 41.62], [3.94, 8.95, 41.58], [5.5, 7.2, 40.38], [2.53, 7.19, 40.21], [0.97, 8.95, 39.01], [4.04, 7.21, 38.97], [4.36, 8.95, 38.01], [1.24, 7.23, 37.1], [1.57, 8.91, 36.05], [4.67, 7.25, 35.96], [3.03, 8.84, 34.77], [0.11, 9.01, 34.68], [1.59, 7.17, 33.3], [4.52, 9.01, 33.28], [4.91, 7.24, 32.63]], "relaxed_positions_A": [[2.87, 5.61, 7.14], [4.18, 4.19, 7.85], [3.03, 1.82, 8.18], [3.54, 7.27, 8.15], [1.29, 9.56, 8.38], [4.26, 10.22, 8.38], [5.91, 7.58, 8.63], [0.68, 2.35, 8.38], [1.33, 5.38, 8.53], [2.96, 9.07, 9.41], [5.84, 3.9, 9.41], [4.31, 2.64, 10.15], [5.21, 5.64, 10.34], [5.9, 0.49, 10.13], [1.85, 7.75, 10.65], [4.66, 8.67, 10.66], [2.43, 0.22, 10.76], [2.8, 5.45, 10.91], [1.18, 3.47, 11.04], [3.0, 2.06, 11.91], [5.91, 7.31, 11.96], [4.83, 0.92, 12.67], [3.05, 9.22, 12.89], [3.58, 4.03, 12.99], [1.25, 5.85, 13.17], [4.08, 6.94, 13.24], [0.08, 3.62, 13.39], [0.62, 8.96, 13.4], [1.72, 1.33, 13.68], [2.97, 5.52, 14.38], [0.0, 0.29, 14.38], [4.22, 9.71, 15.07], [5.32, 2.08, 15.35], [5.86, 7.41, 15.36], [1.86, 4.09, 15.51], [4.69, 5.19, 15.58], [2.35, 7.01, 15.77], [2.89, 1.82, 15.87], [1.11, 10.12, 16.09], [2.97, 8.96, 16.86], [0.0, 3.73, 16.86], [4.83, 7.8, 17.63], [3.05, 5.63, 17.85], [3.58, 0.45, 17.95], [1.25, 2.27, 18.13], [4.08, 3.36, 18.2], [0.08, 0.04, 18.35], [0.62, 5.38, 18.36], [1.72, 8.2, 18.65], [2.97, 1.94, 19.34], [0.0, 7.16, 19.34], [4.22, 6.13, 20.03], [5.32, 8.95, 20.31], [5.86, 3.83, 20.33], [1.86, 0.51, 20.48], [4.69, 1.61, 20.54], [2.35, 3.42, 20.73], [2.89, 8.7, 20.83], [1.11, 6.53, 21.05], [2.97, 5.37, 21.82], [0.0, 0.15, 21.82], [4.83, 4.21, 22.59], [3.05, 2.05, 22.81], [3.58, 7.32, 22.91], [1.25, 9.14, 23.1], [4.08, 10.24, 23.17], [0.08, 6.92, 23.32], [0.62, 1.8, 23.33], [1.72, 4.62, 23.61], [2.97, 8.81, 24.3], [0.0, 3.58, 24.3], [4.22, 2.54, 25.0], [5.32, 5.37, 25.28], [5.86, 0.25, 25.29], [1.86, 7.39, 25.44], [4.69, 8.48, 25.51], [2.35, 10.3, 25.69], [2.89, 5.11, 25.79], [1.11, 2.95, 26.01], [2.98, 1.81, 26.79], [0.06, 7.03, 26.83], [4.91, 0.73, 27.6], [3.08, 8.95, 27.78], [3.52, 3.8, 27.81], [1.23, 5.53, 27.97], [3.91, 6.68, 28.39], [5.9, 3.35, 28.07], [0.69, 8.59, 28.37], [1.81, 0.81, 28.46], [2.81, 5.15, 29.35], [0.1, 10.43, 29.32], [4.32, 9.48, 29.88], [5.34, 1.96, 30.14], [5.57, 7.23, 30.26], [1.84, 3.4, 30.0], [4.9, 4.83, 30.13], [1.89, 6.06, 31.03], [3.1, 1.1, 30.54], [1.11, 10.1, 31.14], [0.04, 3.56, 31.31], [1.45, 1.97, 53.34], [1.0, 0.23, 52.78], [3.76, 1.97, 52.46], [5.37, 0.22, 51.53], [2.51, 0.22, 51.16], [0.93, 1.97, 50.14], [4.04, 0.22, 49.97], [4.42, 1.97, 49.06], [1.3, 0.22, 48.12], [1.63, 1.96, 47.16], [4.7, 0.22, 47.12], [3.14, 1.96, 45.92], [0.17, 1.97, 45.74], [1.73, 0.22, 44.55], [4.6, 1.95, 44.5], [4.27, 0.22, 43.54], [1.42, 1.98, 42.59], [1.1, 0.24, 41.63], [3.97, 1.98, 41.59], [5.53, 0.23, 40.39], [2.56, 0.23, 40.22], [1.01, 1.98, 39.02], [4.07, 0.24, 38.97], [4.39, 1.98, 38.01], [1.25, 0.2, 37.08], [1.6, 1.91, 36.17], [4.64, 0.19, 36.06], [3.16, 2.0, 35.06], [0.23, 1.97, 34.65], [1.58, 0.15, 33.51], [4.52, 1.91, 33.57], [3.96, 0.3, 32.76], [1.45, 5.45, 53.34], [1.0, 3.71, 52.78], [3.76, 5.45, 52.46], [5.37, 3.71, 51.53], [2.51, 3.71, 51.16], [0.93, 5.46, 50.14], [4.04, 3.71, 49.97], [4.42, 5.45, 49.06], [1.3, 3.7, 48.12], [1.63, 5.44, 47.16], [4.7, 3.7, 47.12], [3.14, 5.45, 45.92], [0.17, 5.45, 45.74], [1.73, 3.7, 44.55], [4.6, 5.44, 44.5], [4.27, 3.7, 43.54], [1.42, 5.47, 42.59], [1.1, 3.73, 41.63], [3.97, 5.47, 41.59], [5.53, 3.72, 40.39], [2.56, 3.71, 40.22], [1.01, 5.47, 39.02], [4.07, 3.73, 38.97], [4.39, 5.47, 38.01], [1.28, 3.75, 37.01], [1.63, 5.58, 36.12], [4.78, 3.75, 36.08], [3.16, 5.58, 34.87], [0.24, 5.45, 34.65], [1.94, 3.74, 33.87], [4.58, 5.52, 33.41], [4.15, 3.68, 32.8], [1.45, 8.94, 53.34], [1.0, 7.2, 52.78], [3.76, 8.94, 52.46], [5.37, 7.2, 51.53], [2.51, 7.2, 51.16], [0.93, 8.94, 50.14], [4.04, 7.19, 49.97], [4.42, 8.94, 49.06], [1.3, 7.19, 48.12], [1.63, 8.93, 47.16], [4.7, 7.19, 47.12], [3.14, 8.93, 45.92], [0.17, 8.94, 45.74], [1.73, 7.19, 44.55], [4.6, 8.93, 44.5], [4.27, 7.19, 43.54], [1.42, 8.95, 42.59], [1.1, 7.21, 41.63], [3.97, 8.95, 41.59], [5.53, 7.2, 40.39], [2.56, 7.2, 40.22], [1.01, 8.95, 39.02], [4.07, 7.21, 38.97], [4.39, 8.95, 38.01], [1.24, 7.23, 37.1], [1.58, 8.91, 36.06], [4.68, 7.25, 35.99], [3.04, 8.84, 34.77], [0.11, 9.01, 34.67], [1.58, 7.17, 33.3], [4.52, 9.0, 33.29], [4.92, 7.24, 32.63]], "largest_force_eV_per_A": 0.011}, "notes_on_the_results": {"warnings": ["SrBiO₃'s bare levels, and so the dipole, are those of its partly filled plane, and may be far from a real surface's. So may the line-up, where the crystals hardly bond."]}, "run_times": ["structure search with the learned potential PET-MAD and D3 (196 atoms): 407 s on 16 vCPUs (AMD EPYC).", "r²SCAN+rVV10 potentials and edges of a bulk crystal in our DFT code, 2 runs (16 to 20 atoms): 9 to 10 s each on 16 vCPUs (AMD EPYC, Intel Xeon).", "HSE06 band edges of a bulk crystal in our DFT code (20 atoms): 9 s on 60 vCPUs (AMD EPYC).", "HSE06 band edges of a bulk crystal in our DFT code (16 atoms): 8 s on 16 vCPUs (AMD EPYC).", "r²SCAN+rVV10 relaxation of a slab in our DFT code, 3 runs (96 to 196 atoms): 178 to 1,325 s each on 16 vCPUs (AMD EPYC, Intel Xeon).", "r²SCAN+rVV10 single point of a slab in our DFT code, 3 runs (96 to 196 atoms): 63 to 381 s each on 16 vCPUs (Intel Xeon)."]}